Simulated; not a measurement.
{"series": "A film of polar (Pca2₁) Hf₀.₅Zr₀.₅O₂ (001), 8 cation planes thick, at the polar bulk's lattice, between Nb-ended NbN(111) electrodes, polarised upwards, with one O moved from the film's outermost layer into the electrode", "what_changes": "the defect's depth, from the bottom", "about": "These values are gathered from the members' own records, and the series may have further members that aren't given here. A pair of members is compared in the methods that have both. The methods disagree on it if two put it in opposite orders, each by more than any stated margin, and it's otherwise too close to tell if one is within that margin. Signs are counted likewise. A percentage is null where the mean size is within the margin. Agreement between methods doesn't show that they're right.", "quantities": [{"quantity": "the energy to make the defect, in eV", "methods_and_checks": ["Each is a shorted, periodic stack at 0 K, relaxed in r²SCAN+rVV10 in VASP from one domain, with interfaces that the learned potential PET-MAD proposed. The other methods are single points on that structure. The electrodes are strained onto the film, by amounts and in cells that can differ between members. An alloy is one ordered arrangement. A stack with an electrode of pure Fe, Co or Ni has collinear spin, and any other has no spin, even if it's magnetic. A defect can trade electrons with the electrodes, and a charged one is then a sheet of charge, which can cost more than a dilute one would. Against measurements of which electrode takes more oxygen from Hf₀.₅Zr₀.₅O₂, three of four pairs are in the right order, which just misses our mark. TiN rightly comes before RuO₂, Mo and Pt, but W wrongly comes after Pt, by 0.3 eV (9%). Faces of nearly the same energy can have very different barriers, and the search can miss a lower one. Between HfO₂, Hf₀.₅Zr₀.₅O₂ and ZrO₂ on one electrode, beyond the usual shift between those films, 30% of the barriers differed by over 0.25 eV (14% of their mean), and the worst by 2.5 eV, which can reverse the change on switching. So such a difference may come from the face that was found, and not from the film or electrode."], "members": [{"member": "at the bottom face", "note": "There is one in 79 Å², and the emptied site is -1.5 Å above the bottom cation plane, the atom is -4.2 Å above the bottom cation plane and it has taken the site of one of the electrode's N, so the energy is that of an exchange, and not of an interstitial. It has doubts on a distorted electrode, a barrier that electrons in the film probably pin, a band edge that may pin a lower method and large moves of the atoms near its defect.", "r²SCAN+rVV10": 0.6, "PBEsol": 0.58, "LDA": 0.53, "RPBE": 0.58}, {"member": "at the top face", "note": "There is one in 79 Å², and the emptied site is 18.1 Å above the bottom cation plane, the atom is 21.7 Å above the bottom cation plane and it has taken the site of one of the electrode's N, so the energy is that of an exchange, and not of an interstitial. It has doubts on a distorted electrode, a barrier that electrons in the film probably pin, a band edge that may pin a lower method and large moves of the atoms near its defect.", "r²SCAN+rVV10": 0.32, "PBEsol": 0.4, "LDA": 0.3, "RPBE": 0.53}], "agreement": {"margin": 0.05, "all methods": {"on_each_member's_sign": {"agree": 2, "disagree": 0}, "on_each_pair's_order": {"agree": 0, "disagree": 0, "too_close_to_tell": 1}}, "PBEsol against r²SCAN+rVV10": {"on_each_member's_sign": {"agree": 2, "disagree": 0}, "on_each_pair's_order": {"agree": 1, "disagree": 0}, "mean_difference": 0.03, "mean_absolute_difference_as_percent_of_the_mean_size": 10.9, "mean_absolute_difference_in_changes_between_members_as_percent_of_their_mean_size": 35.7}, "LDA against r²SCAN+rVV10": {"on_each_member's_sign": {"agree": 2, "disagree": 0}, "on_each_pair's_order": {"agree": 1, "disagree": 0}, "mean_difference": -0.045, "mean_absolute_difference_as_percent_of_the_mean_size": 9.8, "mean_absolute_difference_in_changes_between_members_as_percent_of_their_mean_size": 17.9}, "RPBE against r²SCAN+rVV10": {"on_each_member's_sign": {"agree": 2, "disagree": 0}, "on_each_pair's_order": {"agree": 0, "disagree": 0, "too_close_to_tell": 1}, "mean_difference": 0.095, "mean_absolute_difference_as_percent_of_the_mean_size": 25.0, "mean_absolute_difference_in_changes_between_members_as_percent_of_their_mean_size": 82.1}}}]}